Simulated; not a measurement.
{"series": "Local modes of Si_Y in bixbyite Y₂O₃, by charge", "what_changes": "the charge", "about": "These values are gathered from the members' own records, and the series may have further members that aren't given here. A pair of members is compared in the methods that have both. The methods disagree on it if two put it in opposite orders, each by more than any stated margin, and it's otherwise too close to tell if one is within that margin. Signs are counted likewise. A percentage is null where the mean size is within the margin. Agreement between methods doesn't show that they're right.", "quantities": [{"quantity": "the harmonic wavenumber of the highest local vibrational mode of the defect's light atoms and their neighbours, in cm⁻¹", "methods_and_checks": ["Plane-wave PAW DFT in VASP, by finite displacements, in cells of 64 to 224 sites. Each method relaxes the defect itself, on one fixed lattice. A mode counts as local only outside the host's phonon bands, so a defect with none may still vibrate faster than one whose mode lies in a gap between them. Another method's value is for the mode that is highest in r²SCAN, though it may not be that method's own highest. It's r²SCAN's value times their ratio, which may be from a smaller cell or fewer k-points. A small v is a vacancy. For modes of heavier atoms, r²SCAN passed a check against 45 measured lines in semiconductors, with none in an oxide. It found no mode for one. Its harmonic values of the rest were 2.0% off on average and 9% at worst, and its changes between defects in one host were 8% off, with the right sign in 269 of the 270 that were over 3%. HSE06 was about 2% off, and PBEsol and RPBE 3 to 4% too low."], "members": [{"member": "-1", "note": "In r²SCAN it lies 23% above the host's phonon bands. The light atom with the largest share is Si (39%), which is nearest to O at 1.70 Å and O at 1.70 Å.", "r²SCAN": 759.0, "HSE06": 762.0, "PBEsol": 723.0, "RPBE": 737.0}, {"member": "+1", "note": "In r²SCAN it lies 26% above the host's phonon bands. The light atom with the largest share is Si (47%), which is nearest to O at 1.69 Å and O at 1.69 Å.", "r²SCAN": 782.0, "HSE06": 791.0, "PBEsol": 754.0, "RPBE": 756.0}, {"member": "+2", "note": "In r²SCAN it lies 28% above the host's phonon bands. The light atom with the largest share is Si (41%), which is nearest to O at 1.68 Å and O at 1.68 Å.", "r²SCAN": 794.0, "HSE06": 802.0, "PBEsol": 748.0, "RPBE": 755.0}], "agreement": {"margin": 10.0, "all methods": {"on_each_member's_sign": {"agree": 3, "disagree": 0}, "on_each_pair's_order": {"agree": 2, "disagree": 0, "too_close_to_tell": 1}}, "HSE06 against r²SCAN": {"on_each_member's_sign": {"agree": 3, "disagree": 0}, "on_each_pair's_order": {"agree": 3, "disagree": 0}, "mean_difference": 6.67, "mean_absolute_difference_as_percent_of_the_mean_size": 0.9, "mean_absolute_difference_in_changes_between_members_as_percent_of_their_mean_size": 17.1}, "PBEsol against r²SCAN": {"on_each_member's_sign": {"agree": 3, "disagree": 0}, "on_each_pair's_order": {"agree": 2, "disagree": 0, "too_close_to_tell": 1}, "mean_difference": -36.7, "mean_absolute_difference_as_percent_of_the_mean_size": 4.7, "mean_absolute_difference_in_changes_between_members_as_percent_of_their_mean_size": 51.4}, "RPBE against r²SCAN": {"on_each_member's_sign": {"agree": 3, "disagree": 0}, "on_each_pair's_order": {"agree": 2, "disagree": 0, "too_close_to_tell": 1}, "mean_difference": -29.0, "mean_absolute_difference_as_percent_of_the_mean_size": 3.7, "mean_absolute_difference_in_changes_between_members_as_percent_of_their_mean_size": 48.6}}}]}